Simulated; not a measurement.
{"series": "Wet etching by HO₂⁻, keeping its O–O bond, with 3 further water molecules: Si–OH, with OH or F on the centre", "what_changes": "the number of F groups on the centre", "about": "These values are gathered from the members' own records, and the series may have further members that aren't given here. A pair of members is compared in the methods that have both. The methods disagree on it if two put it in opposite orders, each by more than any stated margin, and it's otherwise too close to tell if one is within that margin. Signs are counted likewise. A percentage is null where the mean size is within the margin. Agreement between methods doesn't show that they're right.", "quantities": [{"quantity": "the free-energy barrier at 25 °C, in kJ/mol, as the largest rise from the separate reactants, their complex or an intermediate", "methods_and_checks": ["Each cluster is a free molecule, whose name gives the bond that breaks after a dash, or as atoms 1 and 2 of its SMILES, and one step's rate isn't a film's etch rate. The functionals' values are def2-TZVPD single points by PySCF 2.15.1, in SMD water unless another continuum is named, on B3LYP-D4's structures, which a learned potential proposed, and with B3LYP-D4's vibrations. Any CCSD(T) is Psi4 1.11's DLPNO, with MP2's correction to the basis limit and ωB97M-V's solvation. The separate reactants are the cluster alone, and the etchant with its waters, each at 1 mol/L but for water, which is pure. Every method's barrier is along the path whose top is the lowest found by ωB97M-V, though it may start from a minimum beside that path, and every method's highest free energy is on that same path, which needn't be the lowest by the other methods. These calculations missed their check against measurements. ωB97M-V's barriers are 13 kJ/mol (17%) off on average for molecules in water, and order 49 of 53 clearly different pairs rightly, but its differences are about as far off as the measured ones are large. Against films' etch rates it's 27 kJ/mol (30%) off for Si, Ge and their compounds, and 44 (54%) too low for metals' oxides. It orders only 24 of 35 clear pairs of films rightly, and wrongly makes nitride faster than silica in dilute HF, and Ge slower than Si in H₂O₂."], "members": [{"member": "Si(OH)₃–OH", "note": "Associative.", "ωB97M-V": 63.4, "PBE0-D3(BJ)": 62.8, "r²SCAN-D4": 55.6, "LC-ωPBE-D3(BJ)": 67.4, "CCSD(T)": 65.6, "ωB97M-V in C-PCM": 61.1}, {"member": "Si(OH)₂F–OH", "note": "Associative.", "ωB97M-V": 58.0, "PBE0-D3(BJ)": 60.9, "r²SCAN-D4": 54.6, "LC-ωPBE-D3(BJ)": 57.5, "CCSD(T)": 62.3, "ωB97M-V in C-PCM": 56.0}, {"member": "Si(OH)F₂–OH", "note": "Associative.", "ωB97M-V": 91.2, "PBE0-D3(BJ)": 87.4, "r²SCAN-D4": 82.5, "LC-ωPBE-D3(BJ)": 94.9, "CCSD(T)": 94.2, "ωB97M-V in C-PCM": 90.3}], "agreement": {"margin": 4.0, "all methods": {"on_each_member's_sign": {"agree": 3, "disagree": 0}, "on_each_pair's_order": {"agree": 2, "disagree": 0, "too_close_to_tell": 1}}, "PBE0-D3(BJ) against ωB97M-V": {"on_each_member's_sign": {"agree": 3, "disagree": 0}, "on_each_pair's_order": {"agree": 2, "disagree": 0, "too_close_to_tell": 1}, "mean_difference": -0.5, "mean_absolute_difference_as_percent_of_the_mean_size": 3.4, "mean_absolute_difference_in_changes_between_members_as_percent_of_their_mean_size": 20.2}, "r²SCAN-D4 against ωB97M-V": {"on_each_member's_sign": {"agree": 3, "disagree": 0}, "on_each_pair's_order": {"agree": 2, "disagree": 0, "too_close_to_tell": 1}, "mean_difference": -6.63, "mean_absolute_difference_as_percent_of_the_mean_size": 9.4, "mean_absolute_difference_in_changes_between_members_as_percent_of_their_mean_size": 16.0}, "LC-ωPBE-D3(BJ) against ωB97M-V": {"on_each_member's_sign": {"agree": 3, "disagree": 0}, "on_each_pair's_order": {"agree": 3, "disagree": 0}, "mean_difference": 2.4, "mean_absolute_difference_as_percent_of_the_mean_size": 3.9, "mean_absolute_difference_in_changes_between_members_as_percent_of_their_mean_size": 13.6}, "CCSD(T) against ωB97M-V": {"on_each_member's_sign": {"agree": 3, "disagree": 0}, "on_each_pair's_order": {"agree": 2, "disagree": 0, "too_close_to_tell": 1}, "mean_difference": 3.17, "mean_absolute_difference_as_percent_of_the_mean_size": 4.5, "mean_absolute_difference_in_changes_between_members_as_percent_of_their_mean_size": 6.3}, "ωB97M-V in C-PCM against ωB97M-V": {"on_each_member's_sign": {"agree": 3, "disagree": 0}, "on_each_pair's_order": {"agree": 3, "disagree": 0}, "mean_difference": -1.73, "mean_absolute_difference_as_percent_of_the_mean_size": 2.4, "mean_absolute_difference_in_changes_between_members_as_percent_of_their_mean_size": 4.2}}}, {"quantity": "the path's highest free energy above the separate reactants at 25 °C, in kJ/mol", "methods_and_checks": ["Each cluster is a free molecule, whose name gives the bond that breaks after a dash, or as atoms 1 and 2 of its SMILES, and one step's rate isn't a film's etch rate. The functionals' values are def2-TZVPD single points by PySCF 2.15.1, in SMD water unless another continuum is named, on B3LYP-D4's structures, which a learned potential proposed, and with B3LYP-D4's vibrations. Any CCSD(T) is Psi4 1.11's DLPNO, with MP2's correction to the basis limit and ωB97M-V's solvation. The separate reactants are the cluster alone, and the etchant with its waters, each at 1 mol/L but for water, which is pure. Every method's barrier is along the path whose top is the lowest found by ωB97M-V, though it may start from a minimum beside that path, and every method's highest free energy is on that same path, which needn't be the lowest by the other methods. These calculations missed their check against measurements. ωB97M-V's barriers are 13 kJ/mol (17%) off on average for molecules in water, and order 49 of 53 clearly different pairs rightly, but its differences are about as far off as the measured ones are large. Against films' etch rates it's 27 kJ/mol (30%) off for Si, Ge and their compounds, and 44 (54%) too low for metals' oxides. It orders only 24 of 35 clear pairs of films rightly, and wrongly makes nitride faster than silica in dilute HF, and Ge slower than Si in H₂O₂."], "members": [{"member": "Si(OH)₃–OH", "ωB97M-V": 63.4, "PBE0-D3(BJ)": 61.2, "r²SCAN-D4": 51.4, "LC-ωPBE-D3(BJ)": 67.4, "CCSD(T)": 65.6, "ωB97M-V in C-PCM": 58.3}, {"member": "Si(OH)₂F–OH", "ωB97M-V": 49.8, "PBE0-D3(BJ)": 49.7, "r²SCAN-D4": 41.7, "LC-ωPBE-D3(BJ)": 56.0, "CCSD(T)": 54.8, "ωB97M-V in C-PCM": 41.9}, {"member": "Si(OH)F₂–OH", "ωB97M-V": 50.3, "PBE0-D3(BJ)": 50.8, "r²SCAN-D4": 43.3, "LC-ωPBE-D3(BJ)": 57.8, "CCSD(T)": 56.5, "ωB97M-V in C-PCM": 42.6}], "agreement": {"margin": 4.0, "all methods": {"on_each_member's_sign": {"agree": 3, "disagree": 0}, "on_each_pair's_order": {"agree": 2, "disagree": 0, "too_close_to_tell": 1}}, "PBE0-D3(BJ) against ωB97M-V": {"on_each_member's_sign": {"agree": 3, "disagree": 0}, "on_each_pair's_order": {"agree": 2, "disagree": 0, "too_close_to_tell": 1}, "mean_difference": -0.6, "mean_absolute_difference_as_percent_of_the_mean_size": 1.7, "mean_absolute_difference_in_changes_between_members_as_percent_of_their_mean_size": 19.9}, "r²SCAN-D4 against ωB97M-V": {"on_each_member's_sign": {"agree": 3, "disagree": 0}, "on_each_pair's_order": {"agree": 2, "disagree": 0, "too_close_to_tell": 1}, "mean_difference": -9.03, "mean_absolute_difference_as_percent_of_the_mean_size": 16.6, "mean_absolute_difference_in_changes_between_members_as_percent_of_their_mean_size": 36.8}, "LC-ωPBE-D3(BJ) against ωB97M-V": {"on_each_member's_sign": {"agree": 3, "disagree": 0}, "on_each_pair's_order": {"agree": 2, "disagree": 0, "too_close_to_tell": 1}, "mean_difference": 5.9, "mean_absolute_difference_as_percent_of_the_mean_size": 10.8, "mean_absolute_difference_in_changes_between_members_as_percent_of_their_mean_size": 25.7}, "CCSD(T) against ωB97M-V": {"on_each_member's_sign": {"agree": 3, "disagree": 0}, "on_each_pair's_order": {"agree": 2, "disagree": 0, "too_close_to_tell": 1}, "mean_difference": 4.47, "mean_absolute_difference_as_percent_of_the_mean_size": 8.2, "mean_absolute_difference_in_changes_between_members_as_percent_of_their_mean_size": 29.4}, "ωB97M-V in C-PCM against ωB97M-V": {"on_each_member's_sign": {"agree": 3, "disagree": 0}, "on_each_pair's_order": {"agree": 2, "disagree": 0, "too_close_to_tell": 1}, "mean_difference": -6.9, "mean_absolute_difference_as_percent_of_the_mean_size": 12.7, "mean_absolute_difference_in_changes_between_members_as_percent_of_their_mean_size": 20.6}}}]}